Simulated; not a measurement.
{"formula": "Hf2Ir5Ge", "space_group": "Pbam", "property": "plasma frequency and Fermi velocity", "method": {"name": "r²SCAN", "program": "The DFT code and BoltzTraP2 26.3.1", "known_error": "In our tests on 28 metals, its plasma frequencies missed the measured ones by 13% in the median and were mostly too high, most of all in the magnets Fe and FeSn, at 1.7 and 2.6 times the measured."}, "notes": ["BoltzTraP2 interpolated the bands from 159 irreducible k-points. The sums over the Fermi surface are at 300 K, without spin–orbit coupling. The plasma frequency is Drude's, unscreened. All electrons are taken to have one mean free path λ, which isn't calculated. Correlations that make electrons heavier are left out."], "values": {"plasma_frequency_eV": 2.49, "rms_fermi_velocity_1e5_m_per_s": 3.37, "resistivity_times_mean_free_path_1e-16_ohm_m2": 29.1, "lowest_plasma_frequency_eV": 1.81, "highest_plasma_frequency_eV": 2.98, "resistivity_times_mean_free_path_along_best_axis_1e-16_ohm_m2": 20.1, "resistivity_times_mean_free_path_along_worst_axis_1e-16_ohm_m2": 52.8}, "structure": {"cell": {"a": 5.572, "b": 10.994, "c": 4.026}, "sites": [["Hf", "4g", 0.1924, 0.1382, 0], ["Ir", "2b", 0, 0, 0.5], ["Ir", "4g", 0.197, 0.3888, 0], ["Ir", "4h", 0.0523, 0.749, 0.5], ["Ge", "2d", 0, 0.5, 0.5]], "relaxed_in": "r²SCAN", "starting_structure": "a guess, made by putting other elements into another crystal's structure, and relaxing or resizing it with learned potentials"}, "ground_state": {"method": "r²SCAN", "program": "dft", "energy_above_hull_meV_per_atom": 0, "magnetic_order": "none"}, "notes_on_the_results": {"notes": ["The plasma frequency is 2.98 eV along a, 2.52 along c and 1.81 along b, with a root mean square of 2.49. On their own k-mesh, these sums have 0.32 states per eV and atom at the Fermi level.", "The resistivity times λ is 20.1 × 10⁻¹⁶ Ω m² along a, 29.0 along c and 52.8 along b, with a harmonic mean of 29.1."]}, "run_times": {"this_property": ["r²SCAN single point with band energies, 3 runs (16 atoms, 180 k-points): from 12 s (bands at 64 k-points) to 46 s (bands at 320 k-points) on 16 vCPUs, summing to 74 s.", "BoltzTraP2, band interpolation and Boltzmann transport, 2 runs (16 atoms, 7 bands): 3 s (64 irreducible k-points) and 3 s (159 irreducible k-points) on 4 vCPUs (AMD EPYC).", "Together these used 20 vCPU-minutes."]}}